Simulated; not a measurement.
{"formula": "CoSc6Br10", "space_group": "P-1", "property": "Bader charges", "method": {"name": "r²SCAN+rVV10, with Bader's analysis of the density", "program": "our DFT code", "known_error": "In our tests on over 100 crystals, our DFT code's and VASP's mean charges of an element differed by 0.01 e in the median, and by about 0.3 e at most, in perchlorates, where our DFT code's match a calculation with all the electrons."}, "notes": ["Sites are numbered by element in the order of the structure's list, and are given only where an element's atoms differ by 0.05 e or more.", "A Bader charge is not an oxidation state: in a salt it's usually smaller, and in an alloy it also counts how the atoms share the space.", "Our own script averages the atoms' charges, and gives any maximum of the density on a bond between two like atoms of a non-metal or metalloid to those atoms.", "The remaining notes are on the crystal's structure and ground state.", "r²SCAN+rVV10 can choose the wrong magnetic order, or give one to a crystal that really has none."], "caution": "The crystal's structure or ground state is in some doubt; see the notes after the results.", "values": {"mean_charges_e": {"Co": -2.53, "Sc": 1.63, "Br": -0.72}, "charges_of_unlike_sites_e": {"Sc1": 1.59, "Sc2": 1.64, "Sc3": 1.65, "Br1": -0.73, "Br2": -0.72, "Br3": -0.73, "Br4": -0.68, "Br5": -0.76}, "mean_basin_volumes_Å3": {"Co": 27.1, "Sc": 11.5, "Br": 34.6}}, "structure": {"cell": {"a": 6.779, "b": 8.446, "c": 8.586, "alpha": 107.75, "beta": 97.11, "gamma": 104.74}, "sites": [["Co", "1a", 0, 0, 0], ["Sc", "2i", 0.0293, 0.719, 0.9169], ["Sc", "2i", 0.1169, 0.0423, 0.7519], ["Sc", "2i", 0.3601, 0.1317, 0.173], ["Br", "2i", 0.0881, 0.3706, 0.8214], ["Br", "2i", 0.2081, 0.7361, 0.6492], ["Br", "2i", 0.2631, 0.0895, 0.4623], ["Br", "2i", 0.3523, 0.4541, 0.2738], ["Br", "2i", 0.4523, 0.8153, 0.0908]], "relaxed_in": "r²SCAN+rVV10", "starting_structure": "a guess, made by putting other elements into another crystal's structure, and relaxing or resizing it with learned potentials"}, "ground_state": {"method": "r²SCAN+rVV10", "program": "our DFT code", "energy_above_hull_meV_per_atom": 3, "magnetic_order": "antiferromagnetic", "kind_of_order_is_decided_in_this_method": false}, "notes_on_the_results": {"notes": ["The remaining notes are on the crystal's structure and ground state.", "The magnetic order is undecided, since the lowest states are too close to rank with confidence.", "The gap depends on the order: in r²SCAN+rVV10 and on the same k-points, another state, with a net moment of 1.0 μB per formula unit, has a gap that is 0.09 eV narrower.", "In r²SCAN+rVV10, a gap as narrow as this crystal's is often half the real one, or less."]}, "run_times": {"this_property": ["Our DFT code, r²SCAN+rVV10 single point with Bader charges (34 atoms, 48 k-points, spin-polarised): 2.9 min on 16 vCPUs (Intel Xeon)."]}}